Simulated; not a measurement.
{"material": "Pbam Bi₂Al₄O₉(010) on Pnma Sn₂S₃(101)", "family": "junctions of semiconductors and insulators", "design": {"substrate": "Sn2S3", "film": "Bi2Al4O9", "fit": 1}, "method": "One abrupt interface between two stoichiometric slabs in vacuum, at 0 K, with the film strained to the substrate. Indices are on the axes of each space group's standard setting. Each crystal was relaxed beforehand in r²SCAN+rVV10 in VASP. The learned potential PET-MAD ranked its faces and endings, and with D3 chose the arrangement, and but for magnetic metals and some other magnets set the film's thinning and inner displacements and each slab's far face, which DFT holds as they are. r²SCAN+rVV10 in our DFT code (PAW, 480 eV, dipole correction) relaxed up to 6 Å on each side of the interface, and the same atoms of each slab alone, for up to three pairs of endings. The values are those of the pair with the highest work of separation less the cost of its two cuts, which is the potential's less what the bare slabs gain in DFT. Band edges are those of the unstrained bulk crystals in HSE06, plus any spin–orbit shift from r²SCAN in VASP, lined up by the atoms' potentials in each slab's middle, and followed to the interface along any field there.", "check_against_measurements": {"summary": "The valence offsets were compared with published measurements on 103 pairs, whatever face was measured, and the conduction offsets on 40, many of them derived from measured gaps. They were 0.91 and 0.93 eV off (root mean square). Half of the valence offsets were within 0.38 eV, but 19 missed by over 1 eV, and the worst by 3.9 eV. Sorted afterwards, those with a face that is said to be made neutral by a partly filled plane, or with a warning of a field, did no better than predicting no change, and those with a gap of over 6 eV were about 1.2 eV off. The work and the dipole are unchecked. About a fifth of the library was added after this comparison: most of its magnets, ordered alloys and semimetals, every crystal of over 24 atoms, and those with Pr, Nd or a noble gas.", "properties": {"valence offset": {"bar": "missed, with a mean error in a change of 0.92 eV, against a bar of 0.35 and 1.76 for predicting no change", "least_change_taken_as_resolved": "0.95 eV"}, "conduction offset": {"bar": "missed, with a mean error in a change of 0.70 eV, against a bar of 0.35 and 1.42 for predicting no change", "least_change_taken_as_resolved": "0.95 eV"}}}, "warnings": ["Only those faces of Bi₂Al₄O₉ that have small cells were tried, so it may have one of lower energy.", "Nothing tests how far the two crystals would react in time, or whether this interface could be grown. Other faces, endings or oxygen contents can give very different values."], "caution": "Some of these results are doubtful; see the notes after them.", "substrate": {"formula": "Sn2S3", "space_group": "Pnma", "lattice_lengths_A": [8.954, 3.755, 14.103], "face": "(101)", "cells_in_the_ending": 1, "outer_planes_before_relaxing": "Sn, S at 1.1 Å, SnS₂ at 2.4 Å", "on_the_relaxed_bare_face": "each element's outermost atom lies at a depth of 0.0 Å for Sn and 0.9 Å for S", "hse06_gap_eV": 1.22, "r2scan_rvv10_gap_without_spin_orbit_coupling_eV": 0.81, "spin_orbit_coupling_included": true, "bare_ionisation_energy_eV": 5.07, "bare_electron_affinity_eV": 3.85}, "film": {"formula": "Bi2Al4O9", "space_group": "Pbam", "lattice_lengths_A": [7.695, 8.102, 5.677], "face": "(010)", "cells_in_the_ending": 1, "outer_planes_before_relaxing": "Bi, O₂ at 0.3 Å, Al at 1.4 Å, O₂ at 2.1 Å", "on_the_relaxed_bare_face": "each element's outermost atom lies at a depth of 0.0 Å for Bi, 0.2 Å for O and 1.5 Å for Al", "note": "The lattice lengths are the unstrained crystal's, and the bare levels the strained film's.", "hse06_gap_eV": 3.86, "r2scan_rvv10_gap_without_spin_orbit_coupling_eV": 3.17, "spin_orbit_coupling_included": true, "bare_ionisation_energy_eV": 6.37, "bare_electron_affinity_eV": 2.51}, "fit": "3 cells of Bi₂Al₄O₉(010) on 2 of Sn₂S₃(101), with [100] along [010], in 125.5 Å² and 345 atoms; the film is strained by −1.9% and −2.4% in the plane and +1.7% along its normal", "values": {"valence_offset_eV": -2.8, "conduction_offset_eV": -0.17, "work_of_separation_J_per_m2": 0.1, "shortest_distance_across_A": 2.09, "interface_dipole_eV": -1.5, "alignment": "staggered (type II), with the lower conduction edge in Bi₂Al₄O₉ and the higher valence edge in Sn₂S₃"}, "standard_errors": {}, "definitions": {"valence_offset_eV": "The film's valence edge less the substrate's.", "conduction_offset_eV": "The film's conduction edge less the substrate's.", "work_of_separation_J_per_m2": "The energy to part the interface into two relaxed slabs, with the film still strained.", "shortest_distance_across_A": "The shortest distance between an atom of the substrate and one of the film.", "interface_dipole_eV": "How far joining raises the film's levels against the substrate's, from where a common vacuum level puts them."}, "search": ["the learned potential PET-MAD, with D3's dispersion, relaxed 32 placings, and has a work of separation of 0.23 J/m² for this one", "Sn₂S₃ ends, before relaxing and in one cell of its face, in Sn, S at 1.1 Å, SnS₂ at 2.4 Å", "Bi₂Al₄O₉ ends, before relaxing and in one cell of its face, in Bi, O₂ at 0.3 Å, Al at 1.4 Å, O₂ at 2.1 Å"], "other_endings": [], "bonding": "shortest distance across 2.09 Å (O–Sn, the film's atom first); contacts within 1.17 times their covalent radii and 0.7 Å of both atoms' shortest: O–Sn 1.6 per nm² at 2.09–2.18 Å", "structure": {"cell_A": [[7.51, 0.0, 0.0], [0.0, 16.705, 0.0], [0.0, 0.0, 61.44]], "symbols": "Sn S S S Sn Sn S Sn S S S S Sn S Sn Sn S S Sn S S Sn S S Sn Sn S Sn S S S S Sn S Sn Sn S S Sn S S Sn S S Sn Sn S Sn S S S S Sn S Sn Sn S S S Sn Sn S S S Sn Sn S Sn S S S S Sn S Sn Sn S S Sn S S Sn S S Sn Sn S Sn S S S S Sn S Sn Sn S S Sn S S Sn S S Sn Sn S Sn S S S S Sn S Sn Sn S S S Sn Bi O O Al O O Al Al O O O Al Bi O O O O Bi Al O O Al Al O O O Al Bi O O O O Bi Al O O Al Al O O O Al Bi O O O O Bi Al O O Al Al O O O Al Bi O O O O Bi Al O O Al Al O O O Al O O Bi Bi O O Al O O Al Al O O O Al Bi O O O O Bi Al O O Al Al O O O Al Bi O O O O Bi Al O O Al Al O O O Al Bi O O O O Bi Al O O Al Al O O O Al Bi O O O O Bi Al O O Al Al O O O Al O O Bi Bi O O Al O O Al Al O O O Al Bi O O O O Bi Al O O Al Al O O O Al Bi O O O O Bi Al O O Al Al O O O Al Bi O O O O Bi Al O O Al Al O O O Al Bi O O O O Bi Al O O Al Al O O O Al O O Bi", "substrate_atoms": 120, "positions_from_the_learned_potential_A": [[0.95, 12.47, 6.96], [2.82, 10.97, 7.91], [0.94, 5.2, 9.14], [0.94, 13.75, 9.21], [0.94, 7.85, 9.41], [2.82, 12.24, 10.16], [2.82, 2.43, 10.76], [2.82, 4.97, 10.88], [0.94, 10.69, 11.05], [2.82, 7.53, 11.17], [0.94, 16.43, 12.31], [2.82, 13.38, 12.42], [0.94, 2.23, 12.55], [0.94, 4.82, 12.68], [0.94, 11.83, 13.37], [2.82, 16.04, 14.09], [2.82, 10.33, 14.25], [2.82, 2.07, 14.31], [0.94, 7.5, 14.38], [0.94, 13.15, 15.49], [2.82, 6.05, 15.52], [2.82, 11.69, 16.64], [0.94, 0.42, 16.71], [0.94, 8.87, 16.76], [0.94, 3.16, 16.92], [2.82, 7.37, 17.66], [2.82, 14.38, 18.33], [2.82, 0.25, 18.44], [0.94, 5.84, 18.63], [2.82, 2.74, 18.73], [0.94, 11.65, 19.84], [2.82, 8.56, 19.94], [0.94, 14.15, 20.13], [0.94, 0.02, 20.24], [0.94, 7.03, 20.92], [2.82, 11.24, 21.65], [2.82, 5.53, 21.81], [2.82, 13.98, 21.87], [0.94, 2.71, 21.94], [0.94, 8.35, 23.05], [2.82, 1.25, 23.08], [2.82, 6.89, 24.2], [0.94, 12.33, 24.26], [0.94, 4.07, 24.32], [0.94, 15.07, 24.48], [2.82, 2.58, 25.18], [2.8, 9.59, 25.94], [2.81, 12.19, 26.02], [0.96, 1.01, 26.16], [2.81, 14.69, 26.27], [0.92, 6.91, 27.54], [2.84, 3.74, 27.58], [0.92, 9.51, 27.74], [0.93, 12.02, 27.83], [0.92, 2.21, 28.34], [2.8, 6.69, 29.27], [2.82, 0.76, 29.59], [2.81, 9.28, 29.51], [0.77, 3.63, 30.62], [2.81, 2.55, 31.33], [4.7, 12.47, 6.96], [6.58, 10.97, 7.91], [4.69, 5.2, 9.14], [4.7, 13.75, 9.21], [4.69, 7.85, 9.41], [6.58, 12.24, 10.16], [6.57, 2.43, 10.76], [6.57, 4.97, 10.88], [4.7, 10.69, 11.05], [6.57, 7.53, 11.17], [4.69, 16.43, 12.31], [6.57, 13.38, 12.42], [4.69, 2.23, 12.55], [4.69, 4.82, 12.68], [4.7, 11.83, 13.37], [6.57, 16.04, 14.09], [6.57, 10.33, 14.25], [6.57, 2.07, 14.31], [4.69, 7.5, 14.38], [4.69, 13.15, 15.49], [6.57, 6.05, 15.52], [6.57, 11.69, 16.64], [4.69, 0.42, 16.71], [4.69, 8.87, 16.76], [4.69, 3.16, 16.92], [6.57, 7.37, 17.66], [6.57, 14.38, 18.33], [6.57, 0.25, 18.44], [4.69, 5.84, 18.63], [6.57, 2.74, 18.73], [4.69, 11.65, 19.84], [6.57, 8.56, 19.94], [4.69, 14.15, 20.13], [4.69, 0.02, 20.24], [4.69, 7.03, 20.92], [6.57, 11.24, 21.65], [6.57, 5.53, 21.81], [6.57, 13.98, 21.87], [4.69, 2.71, 21.94], [4.69, 8.35, 23.05], [6.57, 1.25, 23.08], [6.57, 6.89, 24.2], [4.69, 12.33, 24.26], [4.69, 4.07, 24.32], [4.69, 15.07, 24.48], [6.57, 2.57, 25.17], [6.56, 9.59, 25.94], [6.57, 12.19, 26.02], [4.68, 1.0, 26.15], [6.57, 14.69, 26.27], [4.68, 6.91, 27.52], [6.57, 3.76, 27.49], [4.68, 9.5, 27.73], [4.68, 12.02, 27.83], [4.74, 2.16, 28.34], [6.54, 6.69, 29.31], [6.6, 0.64, 29.37], [6.54, 9.3, 29.51], [4.93, 3.52, 30.62], [6.66, 1.85, 31.62], [0.13, 10.78, 54.48], [1.03, 12.56, 54.25], [1.36, 15.27, 53.26], [0.78, 13.66, 52.94], [6.51, 13.73, 52.67], [6.39, 10.96, 52.75], [5.62, 15.08, 51.79], [5.61, 12.35, 51.8], [1.53, 13.18, 51.43], [4.52, 10.92, 51.3], [4.43, 13.7, 51.43], [2.94, 13.6, 50.52], [0.88, 11.0, 50.53], [6.58, 12.3, 50.22], [6.58, 15.07, 50.23], [2.87, 15.04, 49.48], [2.92, 12.24, 49.4], [4.54, 10.84, 49.15], [6.8, 13.69, 49.12], [0.9, 13.66, 48.47], [0.84, 10.88, 48.33], [1.95, 12.32, 47.77], [1.95, 15.02, 47.77], [5.7, 13.66, 47.77], [3.06, 10.89, 47.21], [2.99, 13.67, 47.06], [4.6, 13.67, 46.43], [6.9, 10.88, 46.39], [1.0, 12.28, 46.08], [1.0, 15.07, 46.08], [4.75, 15.07, 45.34], [4.76, 12.28, 45.34], [3.15, 10.88, 45.03], [0.85, 13.67, 45.0], [6.74, 13.67, 44.36], [6.81, 10.89, 44.21], [5.7, 15.02, 43.65], [5.7, 12.32, 43.65], [1.95, 13.67, 43.65], [4.59, 10.88, 43.09], [4.66, 13.67, 42.94], [3.05, 13.67, 42.3], [0.75, 10.89, 42.27], [6.65, 12.27, 41.96], [6.65, 15.06, 41.96], [2.9, 15.06, 41.21], [2.9, 12.27, 41.22], [4.5, 10.89, 40.91], [6.8, 13.67, 40.87], [0.91, 13.67, 40.24], [0.84, 10.88, 40.09], [1.95, 12.32, 39.53], [1.95, 15.02, 39.53], [5.7, 13.66, 39.53], [3.05, 10.87, 38.92], [2.99, 13.67, 38.82], [4.59, 13.64, 38.18], [6.86, 10.94, 38.16], [1.01, 12.29, 37.82], [0.95, 15.09, 37.89], [4.81, 15.05, 37.1], [4.8, 12.3, 37.04], [3.0, 10.81, 36.75], [0.93, 13.72, 36.78], [6.94, 13.65, 35.87], [6.87, 10.87, 36.0], [5.76, 15.01, 35.53], [5.76, 12.27, 35.48], [2.36, 14.08, 35.89], [4.99, 10.84, 34.53], [4.87, 13.68, 34.57], [3.07, 13.67, 34.36], [2.71, 14.92, 33.17], [2.56, 12.09, 33.87], [3.81, 10.97, 32.71], [0.13, 16.35, 54.48], [1.03, 1.42, 54.25], [1.36, 4.13, 53.26], [0.78, 2.52, 52.94], [6.51, 2.59, 52.67], [6.39, 16.53, 52.75], [5.62, 3.94, 51.79], [5.61, 1.21, 51.8], [1.53, 2.04, 51.43], [4.52, 16.49, 51.3], [4.43, 2.57, 51.43], [2.94, 2.47, 50.52], [0.88, 16.57, 50.53], [6.58, 1.16, 50.22], [6.58, 3.93, 50.23], [2.87, 3.91, 49.48], [2.92, 1.1, 49.4], [4.54, 16.4, 49.15], [6.8, 2.56, 49.12], [0.9, 2.53, 48.47], [0.84, 16.45, 48.33], [1.95, 1.19, 47.77], [1.95, 3.88, 47.77], [5.7, 2.52, 47.77], [3.06, 16.46, 47.21], [2.99, 2.53, 47.06], [4.6, 2.53, 46.43], [6.9, 16.45, 46.39], [1.0, 1.14, 46.08], [1.0, 3.93, 46.08], [4.75, 3.93, 45.34], [4.76, 1.14, 45.34], [3.15, 16.45, 45.03], [0.85, 2.53, 45.0], [6.74, 2.53, 44.36], [6.81, 16.46, 44.21], [5.7, 3.88, 43.65], [5.7, 1.19, 43.65], [1.95, 2.54, 43.65], [4.59, 16.45, 43.09], [4.66, 2.53, 42.94], [3.05, 2.53, 42.3], [0.75, 16.45, 42.27], [6.65, 1.13, 41.96], [6.65, 3.92, 41.96], [2.9, 3.92, 41.21], [2.9, 1.14, 41.22], [4.5, 16.46, 40.91], [6.8, 2.53, 40.87], [0.91, 2.53, 40.24], [0.84, 16.45, 40.09], [1.95, 1.19, 39.53], [1.95, 3.88, 39.53], [5.7, 2.52, 39.53], [3.05, 16.44, 38.92], [2.99, 2.53, 38.81], [4.6, 2.51, 38.18], [6.87, 16.49, 38.18], [1.0, 1.13, 37.84], [1.03, 3.93, 37.83], [4.78, 3.89, 37.06], [4.8, 1.14, 37.07], [3.0, 16.33, 36.78], [0.97, 2.52, 36.75], [6.95, 2.52, 35.9], [6.86, 16.43, 35.98], [5.8, 3.88, 35.52], [5.77, 1.14, 35.54], [2.3, 2.52, 35.65], [4.88, 16.43, 34.61], [4.95, 2.51, 34.58], [3.24, 2.52, 34.24], [2.88, 3.8, 33.04], [2.97, 1.27, 32.93], [4.15, 16.16, 32.63], [0.13, 5.21, 54.48], [1.03, 6.99, 54.25], [1.36, 9.7, 53.26], [0.78, 8.09, 52.94], [6.51, 8.16, 52.67], [6.39, 5.39, 52.75], [5.62, 9.51, 51.79], [5.61, 6.78, 51.8], [1.53, 7.61, 51.43], [4.52, 5.35, 51.3], [4.43, 8.14, 51.43], [2.94, 8.04, 50.52], [0.88, 5.43, 50.53], [6.58, 6.73, 50.22], [6.58, 9.5, 50.23], [2.87, 9.48, 49.48], [2.92, 6.67, 49.4], [4.54, 5.27, 49.15], [6.8, 8.12, 49.12], [0.9, 8.09, 48.47], [0.84, 5.32, 48.33], [1.95, 6.76, 47.77], [1.95, 9.45, 47.77], [5.7, 8.09, 47.77], [3.06, 5.32, 47.21], [2.99, 8.1, 47.06], [4.6, 8.1, 46.43], [6.9, 5.31, 46.39], [1.0, 6.71, 46.08], [1.0, 9.5, 46.08], [4.75, 9.5, 45.34], [4.76, 6.71, 45.34], [3.15, 5.32, 45.03], [0.85, 8.1, 45.0], [6.74, 8.1, 44.36], [6.81, 5.32, 44.21], [5.7, 9.45, 43.65], [5.7, 6.76, 43.65], [1.95, 8.1, 43.65], [4.59, 5.32, 43.09], [4.66, 8.1, 42.94], [3.05, 8.1, 42.3], [0.75, 5.32, 42.27], [6.65, 6.7, 41.96], [6.65, 9.49, 41.96], [2.9, 9.49, 41.21], [2.9, 6.7, 41.22], [4.5, 5.32, 40.91], [6.8, 8.1, 40.87], [0.91, 8.1, 40.24], [0.84, 5.32, 40.09], [1.95, 6.76, 39.53], [1.95, 9.45, 39.53], [5.7, 8.09, 39.53], [3.05, 5.31, 38.93], [2.99, 8.1, 38.82], [4.6, 8.11, 38.19], [6.92, 5.33, 38.15], [1.05, 6.71, 37.8], [0.93, 9.52, 37.92], [4.81, 9.48, 37.07], [4.77, 6.71, 37.07], [3.05, 5.3, 36.8], [0.93, 8.18, 36.8], [6.95, 8.08, 35.89], [6.87, 5.3, 35.99], [5.78, 9.46, 35.49], [5.77, 6.72, 35.52], [2.35, 8.61, 35.9], [4.98, 5.27, 34.59], [4.87, 8.05, 34.62], [3.08, 8.19, 34.39], [2.85, 9.24, 33.06], [2.51, 6.56, 34.06], [3.85, 5.69, 32.84]], "relaxed_positions_A": [[0.95, 12.47, 6.96], [2.82, 10.97, 7.91], [0.94, 5.2, 9.14], [0.94, 13.75, 9.21], [0.94, 7.85, 9.41], [2.82, 12.24, 10.16], [2.82, 2.43, 10.76], [2.82, 4.97, 10.88], [0.94, 10.69, 11.05], [2.82, 7.53, 11.17], [0.94, 16.43, 12.31], [2.82, 13.38, 12.42], [0.94, 2.23, 12.55], [0.94, 4.82, 12.68], [0.94, 11.83, 13.37], [2.82, 16.04, 14.09], [2.82, 10.33, 14.25], [2.82, 2.07, 14.31], [0.94, 7.5, 14.38], [0.94, 13.15, 15.49], [2.82, 6.05, 15.52], [2.82, 11.69, 16.64], [0.94, 0.42, 16.71], [0.94, 8.87, 16.76], [0.94, 3.16, 16.92], [2.82, 7.37, 17.66], [2.82, 14.38, 18.33], [2.82, 0.25, 18.44], [0.94, 5.84, 18.63], [2.82, 2.74, 18.73], [0.94, 11.65, 19.84], [2.82, 8.56, 19.94], [0.94, 14.15, 20.13], [0.94, 0.02, 20.24], [0.94, 7.03, 20.92], [2.82, 11.24, 21.65], [2.82, 5.53, 21.81], [2.82, 13.98, 21.87], [0.94, 2.71, 21.94], [0.94, 8.35, 23.05], [2.82, 1.25, 23.08], [2.82, 6.89, 24.2], [0.94, 12.33, 24.26], [0.94, 4.07, 24.32], [0.94, 15.07, 24.48], [2.81, 2.56, 25.22], [2.81, 9.58, 25.91], [2.81, 12.19, 26.02], [0.92, 0.97, 26.02], [2.82, 14.67, 26.29], [0.93, 6.86, 27.44], [2.94, 3.67, 27.58], [0.93, 9.44, 27.71], [0.94, 11.96, 27.84], [0.87, 2.01, 28.42], [2.82, 6.51, 29.13], [2.91, 0.61, 29.99], [2.82, 9.17, 29.46], [0.67, 3.76, 30.88], [2.69, 2.57, 31.42], [4.7, 12.47, 6.96], [6.58, 10.97, 7.91], [4.69, 5.2, 9.14], [4.7, 13.75, 9.21], [4.69, 7.85, 9.41], [6.58, 12.24, 10.16], [6.57, 2.43, 10.76], [6.57, 4.97, 10.88], [4.7, 10.69, 11.05], [6.57, 7.53, 11.17], [4.69, 16.43, 12.31], [6.57, 13.38, 12.42], [4.69, 2.23, 12.55], [4.69, 4.82, 12.68], [4.7, 11.83, 13.37], [6.57, 16.04, 14.09], [6.57, 10.33, 14.25], [6.57, 2.07, 14.31], [4.69, 7.5, 14.38], [4.69, 13.15, 15.49], [6.57, 6.05, 15.52], [6.57, 11.69, 16.64], [4.69, 0.42, 16.71], [4.69, 8.87, 16.76], [4.69, 3.16, 16.92], [6.57, 7.37, 17.66], [6.57, 14.38, 18.33], [6.57, 0.25, 18.44], [4.69, 5.84, 18.63], [6.57, 2.74, 18.73], [4.69, 11.65, 19.84], [6.57, 8.56, 19.94], [4.69, 14.15, 20.13], [4.69, 0.02, 20.24], [4.69, 7.03, 20.92], [6.57, 11.24, 21.65], [6.57, 5.53, 21.81], [6.57, 13.98, 21.87], [4.69, 2.71, 21.94], [4.69, 8.35, 23.05], [6.57, 1.25, 23.08], [6.57, 6.89, 24.2], [4.69, 12.33, 24.26], [4.69, 4.07, 24.32], [4.69, 15.07, 24.48], [6.57, 2.56, 25.21], [6.57, 9.59, 25.91], [6.58, 12.19, 26.01], [4.67, 0.96, 26.17], [6.57, 14.67, 26.29], [4.68, 6.89, 27.4], [6.5, 3.68, 27.53], [4.69, 9.44, 27.7], [4.69, 11.96, 27.83], [4.72, 2.08, 28.44], [6.54, 6.52, 29.16], [6.32, 0.52, 29.61], [6.56, 9.18, 29.46], [4.8, 3.6, 30.72], [6.58, 1.92, 31.71], [0.15, 10.82, 54.48], [1.05, 12.6, 54.26], [1.38, 15.31, 53.26], [0.8, 13.7, 52.94], [6.53, 13.77, 52.67], [6.41, 11.0, 52.75], [5.64, 15.12, 51.79], [5.63, 12.39, 51.8], [1.54, 13.22, 51.43], [4.54, 10.96, 51.3], [4.45, 13.75, 51.43], [2.96, 13.65, 50.52], [0.9, 11.04, 50.53], [6.6, 12.34, 50.22], [6.6, 15.11, 50.23], [2.89, 15.09, 49.48], [2.94, 12.28, 49.4], [4.56, 10.88, 49.15], [6.82, 13.73, 49.12], [0.92, 13.7, 48.48], [0.86, 10.93, 48.33], [1.97, 12.37, 47.77], [1.97, 15.06, 47.77], [5.72, 13.7, 47.77], [3.08, 10.93, 47.21], [3.01, 13.71, 47.06], [4.62, 13.71, 46.43], [6.92, 10.92, 46.39], [1.02, 12.32, 46.08], [1.02, 15.11, 46.08], [4.77, 15.11, 45.34], [4.78, 12.32, 45.34], [3.16, 10.93, 45.03], [0.87, 13.71, 45.0], [6.76, 13.71, 44.36], [6.83, 10.93, 44.21], [5.72, 15.06, 43.65], [5.72, 12.37, 43.65], [1.96, 13.71, 43.65], [4.61, 10.93, 43.09], [4.68, 13.71, 42.94], [3.07, 13.71, 42.31], [0.77, 10.93, 42.27], [6.67, 12.31, 41.96], [6.67, 15.1, 41.96], [2.91, 15.1, 41.22], [2.92, 12.31, 41.22], [4.52, 10.93, 40.91], [6.82, 13.71, 40.88], [0.93, 13.71, 40.24], [0.86, 10.93, 40.09], [1.97, 12.37, 39.53], [1.97, 15.06, 39.53], [5.72, 13.7, 39.53], [3.07, 10.91, 38.92], [3.01, 13.71, 38.83], [4.62, 13.69, 38.18], [6.88, 11.0, 38.13], [1.04, 12.34, 37.81], [0.97, 15.13, 37.9], [4.84, 15.09, 37.1], [4.84, 12.34, 37.05], [3.05, 10.87, 36.74], [0.96, 13.77, 36.76], [6.96, 13.7, 35.86], [6.9, 10.92, 35.98], [5.77, 15.06, 35.5], [5.78, 12.33, 35.47], [2.39, 14.16, 35.86], [4.98, 10.87, 34.56], [4.89, 13.71, 34.58], [3.09, 13.73, 34.32], [2.74, 14.93, 33.1], [2.56, 12.12, 33.93], [3.78, 10.99, 32.74], [0.15, 16.39, 54.48], [1.05, 1.46, 54.26], [1.38, 4.18, 53.26], [0.8, 2.56, 52.94], [6.53, 2.63, 52.67], [6.41, 16.57, 52.75], [5.64, 3.99, 51.79], [5.63, 1.25, 51.8], [1.54, 2.08, 51.43], [4.54, 16.53, 51.3], [4.45, 2.61, 51.43], [2.96, 2.51, 50.52], [0.9, 16.61, 50.53], [6.6, 1.2, 50.22], [6.6, 3.97, 50.23], [2.89, 3.95, 49.48], [2.94, 1.14, 49.4], [4.56, 16.45, 49.15], [6.82, 2.6, 49.12], [0.92, 2.57, 48.48], [0.86, 16.49, 48.33], [1.97, 1.23, 47.77], [1.97, 3.92, 47.77], [5.72, 2.56, 47.77], [3.08, 16.5, 47.21], [3.01, 2.57, 47.06], [4.62, 2.58, 46.43], [6.92, 16.49, 46.39], [1.02, 1.19, 46.08], [1.02, 3.97, 46.08], [4.77, 3.97, 45.34], [4.78, 1.19, 45.34], [3.16, 16.49, 45.03], [0.87, 2.58, 45.0], [6.76, 2.58, 44.36], [6.83, 16.5, 44.21], [5.72, 3.92, 43.65], [5.72, 1.23, 43.65], [1.96, 2.58, 43.65], [4.61, 16.49, 43.09], [4.68, 2.57, 42.94], [3.07, 2.57, 42.31], [0.77, 16.5, 42.27], [6.67, 1.18, 41.96], [6.67, 3.96, 41.96], [2.91, 3.96, 41.22], [2.92, 1.18, 41.22], [4.52, 16.5, 40.91], [6.82, 2.57, 40.88], [0.93, 2.58, 40.24], [0.86, 16.49, 40.09], [1.97, 1.23, 39.53], [1.97, 3.92, 39.53], [5.72, 2.56, 39.53], [3.08, 16.48, 38.93], [3.01, 2.58, 38.82], [4.62, 2.55, 38.18], [6.89, 16.52, 38.15], [1.01, 1.18, 37.87], [1.03, 3.98, 37.84], [4.85, 3.95, 37.07], [4.86, 1.18, 37.09], [3.07, 16.39, 36.75], [0.99, 2.56, 36.78], [6.99, 2.55, 35.89], [6.9, 16.47, 35.96], [5.84, 3.92, 35.5], [5.79, 1.17, 35.51], [2.39, 2.56, 35.77], [4.83, 16.48, 34.68], [4.97, 2.56, 34.62], [3.25, 2.54, 34.31], [2.85, 3.85, 33.18], [2.95, 1.3, 33.05], [4.14, 16.25, 32.53], [0.15, 5.25, 54.48], [1.05, 7.03, 54.26], [1.38, 9.74, 53.26], [0.8, 8.13, 52.94], [6.53, 8.2, 52.67], [6.41, 5.43, 52.75], [5.64, 9.55, 51.79], [5.63, 6.82, 51.8], [1.54, 7.65, 51.43], [4.54, 5.39, 51.3], [4.45, 8.18, 51.43], [2.96, 8.08, 50.52], [0.9, 5.47, 50.53], [6.6, 6.77, 50.22], [6.6, 9.54, 50.23], [2.89, 9.52, 49.48], [2.94, 6.71, 49.4], [4.56, 5.31, 49.15], [6.82, 8.17, 49.12], [0.92, 8.14, 48.48], [0.86, 5.36, 48.33], [1.97, 6.8, 47.77], [1.97, 9.49, 47.77], [5.72, 8.13, 47.77], [3.08, 5.36, 47.21], [3.01, 8.14, 47.06], [4.62, 8.14, 46.43], [6.92, 5.36, 46.39], [1.02, 6.75, 46.08], [1.02, 9.54, 46.08], [4.77, 9.54, 45.34], [4.78, 6.75, 45.34], [3.16, 5.36, 45.03], [0.87, 8.14, 45.0], [6.76, 8.14, 44.36], [6.83, 5.36, 44.21], [5.72, 9.49, 43.65], [5.72, 6.8, 43.65], [1.96, 8.15, 43.65], [4.61, 5.36, 43.09], [4.68, 8.14, 42.94], [3.07, 8.14, 42.31], [0.77, 5.36, 42.27], [6.67, 6.74, 41.96], [6.67, 9.53, 41.96], [2.91, 9.53, 41.22], [2.92, 6.75, 41.22], [4.52, 5.37, 40.91], [6.82, 8.14, 40.88], [0.93, 8.14, 40.24], [0.86, 5.36, 40.09], [1.97, 6.8, 39.53], [1.97, 9.49, 39.53], [5.72, 8.13, 39.53], [3.08, 5.36, 38.93], [3.01, 8.15, 38.83], [4.62, 8.15, 38.18], [6.94, 5.38, 38.13], [1.07, 6.76, 37.8], [0.93, 9.56, 37.93], [4.86, 9.54, 37.08], [4.8, 6.76, 37.06], [3.1, 5.31, 36.77], [0.96, 8.23, 36.8], [6.99, 8.13, 35.88], [6.92, 5.35, 35.99], [5.81, 9.5, 35.49], [5.81, 6.76, 35.5], [2.4, 8.7, 35.95], [5.03, 5.32, 34.56], [4.91, 8.11, 34.63], [3.12, 8.22, 34.44], [2.82, 9.26, 33.11], [2.55, 6.57, 34.23], [3.79, 5.69, 32.86]], "largest_force_eV_per_A": 0.089}, "notes_on_the_results": {"warnings": ["The joined cell has rearranged, moving an atom of O in Bi₂Al₄O₉ by 1.3 Å, and another search could end elsewhere."]}, "run_times": ["structure search with the learned potential PET-MAD and D3 (345 atoms): 934 s on 16 vCPUs (Intel Xeon).", "r²SCAN+rVV10 potentials and edges of a bulk crystal in our DFT code, 2 runs (20 to 30 atoms): 7 to 20 s each on 16 vCPUs (AMD EPYC).", "HSE06 band edges of a bulk crystal in our DFT code, 2 runs (20 to 30 atoms): 7 to 16 s each on 60 vCPUs (AMD EPYC).", "r²SCAN+rVV10 relaxation of a slab in our DFT code, 3 runs (120 to 345 atoms): 156 to 4,164 s each on 16 vCPUs (Intel Xeon).", "r²SCAN+rVV10 single point of a slab in our DFT code (345 atoms): 434 s on 60 vCPUs (Intel Xeon).", "r²SCAN+rVV10 single point of a slab in our DFT code, 2 runs (120 to 225 atoms): 181 to 316 s each on 16 vCPUs (Intel Xeon)."]}